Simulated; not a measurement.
{"series": "Paramagnetic pairs with C on a site of B in bulk hexagonal BN, at the charge -1", "what_changes": "its partner (a small v is a vacancy)", "about": "These values are gathered from the members' own records, and the series may have further members that aren't given here. A pair of members is compared in the methods that have both. The methods disagree on it if two put it in opposite orders, each by more than any stated margin, and it's otherwise too close to tell if one is within that margin. Signs are counted likewise. A percentage is null where the mean size is within the margin. Agreement between methods doesn't show that they're right.", "quantities": [{"quantity": "the principal hyperfine coupling of ¹¹B, for the shell and along the axis where it's largest in HSE06, in MHz", "methods_and_checks": ["These are calculated by DFT in VASP, in HSE06, a dielectric-dependent PBE0, r²SCAN and PBEsol, all at HSE06's static structure, with no spin–orbit coupling. Even in the hybrids, a small isotropic part can be off by tens of per cent or more for that reason, as each record's tests on radicals show. Each cell has one k-point. For the same spin density a coupling goes as 1/S. Against measured couplings, HSE06's median error in size was 7% for nuclei other than transition-metal guests' own, which passed our check, and 39% for those, which missed it: d³ and d⁵ ions were too small, and the d⁷ and d⁸ ions of Co, Ni and Cu too large."], "members": [{"member": "Be_B, S = 1/2", "HSE06": 16.3, "DD-PBE0": 16.6, "r²SCAN": 23.4, "PBEsol": 14.3}, {"member": "C_N, S = 1/2", "HSE06": 14.6, "DD-PBE0": 14.9, "r²SCAN": 19.1, "PBEsol": 9.71}, {"member": "Mg_B, S = 1/2", "note": "never the lowest charge", "HSE06": 22.9, "DD-PBE0": 23.4, "r²SCAN": 32.4, "PBEsol": 17.5}, {"member": "v_B, S = 1/2", "HSE06": 19.9, "DD-PBE0": 19.9, "r²SCAN": 17.0, "PBEsol": 21.1}, {"member": "v_N, S = 1/2", "note": "never the lowest charge", "HSE06": -29.1, "DD-PBE0": -29.3, "r²SCAN": -31.6, "PBEsol": -22.0}], "agreement": {"margin": 1.0, "all methods": {"on_each_member's_sign": {"agree": 5, "disagree": 0}, "on_each_pair's_order": {"agree": 7, "disagree": 3}}, "DD-PBE0 against HSE06": {"on_each_member's_sign": {"agree": 5, "disagree": 0}, "on_each_pair's_order": {"agree": 10, "disagree": 0}, "mean_difference": 0.18, "mean_absolute_difference_as_percent_of_the_mean_size": 1.3, "mean_absolute_difference_in_changes_between_members_as_percent_of_their_mean_size": 1.6}, "r²SCAN against HSE06": {"on_each_member's_sign": {"agree": 5, "disagree": 0}, "on_each_pair's_order": {"agree": 8, "disagree": 2}, "mean_difference": 3.14, "mean_absolute_difference_as_percent_of_the_mean_size": 25.8, "mean_absolute_difference_in_changes_between_members_as_percent_of_their_mean_size": 31.5}, "PBEsol against HSE06": {"on_each_member's_sign": {"agree": 5, "disagree": 0}, "on_each_pair's_order": {"agree": 9, "disagree": 1}, "mean_difference": -0.798, "mean_absolute_difference_as_percent_of_the_mean_size": 20.0, "mean_absolute_difference_in_changes_between_members_as_percent_of_their_mean_size": 28.4}}}, {"quantity": "the principal hyperfine coupling of ¹⁴N, for the shell and along the axis where it's largest in HSE06, in MHz", "methods_and_checks": ["These are calculated by DFT in VASP, in HSE06, a dielectric-dependent PBE0, r²SCAN and PBEsol, all at HSE06's static structure, with no spin–orbit coupling. Even in the hybrids, a small isotropic part can be off by tens of per cent or more for that reason, as each record's tests on radicals show. Each cell has one k-point. For the same spin density a coupling goes as 1/S. Against measured couplings, HSE06's median error in size was 7% for nuclei other than transition-metal guests' own, which passed our check, and 39% for those, which missed it: d³ and d⁵ ions were too small, and the d⁷ and d⁸ ions of Co, Ni and Cu too large."], "members": [{"member": "Be_B, S = 1/2", "HSE06": -8.68, "DD-PBE0": -8.84, "r²SCAN": -7.25, "PBEsol": -6.29}, {"member": "C_N, S = 1/2", "HSE06": -6.91, "DD-PBE0": -7.08, "r²SCAN": -5.72, "PBEsol": -4.82}, {"member": "Mg_B, S = 1/2", "note": "never the lowest charge", "HSE06": -6.26, "DD-PBE0": -6.44, "r²SCAN": -4.92, "PBEsol": -4.03}, {"member": "v_B, S = 1/2", "HSE06": 151.0, "DD-PBE0": 152.0, "r²SCAN": 155.0, "PBEsol": 134.0}, {"member": "v_N, S = 1/2", "note": "never the lowest charge", "HSE06": -6.69, "DD-PBE0": -6.81, "r²SCAN": -2.43, "PBEsol": -6.63}], "agreement": {"margin": 1.0, "all methods": {"on_each_member's_sign": {"agree": 5, "disagree": 0}, "on_each_pair's_order": {"agree": 6, "disagree": 2, "too_close_to_tell": 2}}, "DD-PBE0 against HSE06": {"on_each_member's_sign": {"agree": 5, "disagree": 0}, "on_each_pair's_order": {"agree": 7, "disagree": 0, "too_close_to_tell": 3}, "mean_difference": 0.074, "mean_absolute_difference_as_percent_of_the_mean_size": 0.9, "mean_absolute_difference_in_changes_between_members_as_percent_of_their_mean_size": 0.8}, "r²SCAN against HSE06": {"on_each_member's_sign": {"agree": 5, "disagree": 0}, "on_each_pair's_order": {"agree": 7, "disagree": 0, "too_close_to_tell": 3}, "mean_difference": 2.44, "mean_absolute_difference_as_percent_of_the_mean_size": 6.8, "mean_absolute_difference_in_changes_between_members_as_percent_of_their_mean_size": 2.7}, "PBEsol against HSE06": {"on_each_member's_sign": {"agree": 5, "disagree": 0}, "on_each_pair's_order": {"agree": 6, "disagree": 0, "too_close_to_tell": 4}, "mean_difference": -2.05, "mean_absolute_difference_as_percent_of_the_mean_size": 13.2, "mean_absolute_difference_in_changes_between_members_as_percent_of_their_mean_size": 12.8}}}]}